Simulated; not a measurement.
{"material": "Pm-3m HoMg(100) on Ia-3d Y₃Al₅O₁₂(100)", "family": "metals on semiconductors and insulators", "design": {"substrate": "Y3Al5O12", "film": "HoMg", "fit": 1}, "method": "One abrupt interface between two stoichiometric slabs in vacuum, at 0 K, with the film strained to the substrate. Indices are on the axes of each space group's standard setting. Each crystal was relaxed beforehand in r²SCAN+rVV10 in VASP. The learned potential PET-MAD ranked its faces and endings, and with D3 chose the arrangement, and but for magnetic metals and some other magnets set the film's thinning and inner displacements and each slab's far face, which DFT holds as they are. r²SCAN+rVV10 in our DFT code (PAW, 480 eV, dipole correction) relaxed up to 6 Å on each side of the interface, and the same atoms of each slab alone, for up to three pairs of endings. The values are those of the pair with the highest work of separation less the cost of its two cuts, which is the potential's less what the bare slabs gain in DFT. Band edges are those of the unstrained bulk crystals in HSE06, plus any spin–orbit shift from r²SCAN in VASP, lined up by the atoms' potentials in each slab's middle, and followed to the interface along any field there.", "check_against_measurements": {"summary": "The barriers were compared with published measurements on 249 pairs, whatever face was measured and with a pair's two barriers related by its measured gap, and were 0.45 eV off for electrons and 0.53 for holes (root mean square), with the largest misses on wide gaps. Their differences between two substrates under one metal beat predicting none, though for electrons only narrowly without the gaps of over 5 eV, but those between two metals on one substrate didn't: they were 0.44 eV off against 0.38, though 70% of those measured at 0.2 eV or more had the right sign. The works were compared with those of 62 pairs, mostly from liquid drops on ceramics or glass and then raised by 28% (the median by which the solid metals' calculated surface energies exceed their liquids' measured surface tensions), and were 0.76 J/m² too high on average, most of all on nitrides, SiC and diamond, and their differences were worse than predicting none (1.04 against 0.54 J/m²). The dipole is unchecked. Where two metals' barriers were calculated to differ by 0.65 eV or more, the measured difference was typically a third of that, so a ranking of metals is the calculation's, and may not hold in real contacts. The 25 electron barriers that were calculated at 0.6 eV or less, with 1.5 eV or more for holes, were 0.5 eV too low on average. About a fifth of the library was added after this comparison: most of its magnets, ordered alloys and semimetals, every crystal of over 24 atoms, and those with Pr, Nd or a noble gas. Eleven electron barriers with those metals, seven of them Cr's, were then 0.77 eV off, or 0.43 without Cr on BN, which was 2.2 eV too low. Three more were stopped unfinished.", "properties": {"electron barrier": {"bar": "missed, with an error in a change of substrate of 0.63 eV, against a bar of 0.40 and 1.31 for predicting no change", "least_change_taken_as_resolved": "0.65 eV"}, "hole barrier": {"bar": "missed, with an error in a change of substrate of 0.80 eV, against a bar of 0.40 and 1.71 for predicting no change", "least_change_taken_as_resolved": "0.8 eV"}}, "failed": {"a barrier's change between two metals on one substrate": "an error of 0.44 eV, against a bar of 0.40 and 0.38 for predicting no change", "work of separation": "an error in a change of 1.04 J/m², against a bar of 0.45 and 0.54 for predicting no change"}}, "known_limit": "Against measurements of liquid metals on crystals with a gap, this method's works of separation did worse than predicting no change. They are those of ideal, clean faces, and can be many times the measured ones, above all on diamond, SiC and nitrides. Where our DFT code holds a lanthanide's 4f shell in the core, it uses pslibrary's PAW files with an added f projector. That projector was set by agreement with VASP, so a repeat in VASP isn't wholly independent.", "warnings": ["The 4f electrons of Ho are held in the core, as for a trivalent atom, by pslibrary's PAW files with an added f projector that was set by agreement with VASP.", "Only those faces of Y₃Al₅O₁₂ that have small cells were tried, so it may have one of lower energy.", "Nothing tests how far the two crystals would react in time, or whether this interface could be grown. Other faces, endings or oxygen contents can give very different values."], "caution": "Some of these results are doubtful; see the notes after them.", "substrate": {"formula": "Y3Al5O12", "space_group": "Ia-3d", "lattice_lengths_A": [11.98, 11.98, 11.98], "face": "(100)", "cells_in_the_ending": 1, "outer_planes_before_relaxing": "YAlO, O₃ at 0.6 Å, O₈ at 1.3 Å, Y₄Al₈ at 1.8 Å (the cut goes through a plane of Y₂Al₂O₄, and leaves it partly filled, with YAlO)", "on_the_relaxed_bare_face": "each element's outermost atom lies at a depth of 0.0 Å for O, 0.6 Å for Al and 0.6 Å for Y", "hse06_gap_eV": 6.25, "r2scan_rvv10_gap_without_spin_orbit_coupling_eV": 5.06, "spin_orbit_coupling_included": true, "bare_ionisation_energy_eV": 7.8, "bare_electron_affinity_eV": 1.55}, "film": {"formula": "HoMg", "space_group": "Pm-3m", "lattice_lengths_A": [3.764, 3.764, 3.764], "face": "(100)", "cells_in_the_ending": 1, "outer_planes_before_relaxing": "Ho, Mg at 1.9 Å", "on_the_relaxed_bare_face": "each element's outermost atom lies at a depth of 0.0 Å for Ho and 1.8 Å for Mg", "note": "The lattice lengths are the unstrained crystal's, and the bare levels the strained film's.", "bare_work_function_eV": 3.04}, "fit": "10 cells of HoMg(100) on 1 of Y₃Al₅O₁₂(100), with [03-1] along [001], in 143.5 Å² and 360 atoms; the film is strained by +0.7% and +0.7% in the plane and −0.7% along its normal", "values": {"electron_barrier_eV": 1.03, "hole_barrier_eV": 5.22, "work_of_separation_J_per_m2": 2.15, "shortest_distance_across_A": 2.1, "interface_dipole_eV": 0.46}, "standard_errors": {}, "definitions": {"electron_barrier_eV": "The substrate's conduction edge less the Fermi level.", "hole_barrier_eV": "The Fermi level less the substrate's valence edge.", "work_of_separation_J_per_m2": "The energy to part the interface into two relaxed slabs, with the film still strained.", "shortest_distance_across_A": "The shortest distance between an atom of the substrate and one of the film.", "interface_dipole_eV": "How far joining raises the film's levels against the substrate's, from where a common vacuum level puts them."}, "search": ["the learned potential PET-MAD, with D3's dispersion, relaxed 32 placings of 2 pairs of endings, and has a work of separation of 2.04 J/m² for this one", "Y₃Al₅O₁₂ ends, before relaxing and in one cell of its face, in YAlO, O₃ at 0.6 Å, O₈ at 1.3 Å, Y₄Al₈ at 1.8 Å (the cut goes through a plane of Y₂Al₂O₄, and leaves it partly filled, with YAlO)", "HoMg ends, before relaxing and in one cell of its face, in Ho, Mg at 1.9 Å", "the potential has no spin, and was given Y in place of Ho"], "other_endings": ["in the same DFT with HoMg ending in Mg, Ho at 1.9 Å, which ranks 0.76 J/m² behind: electron barrier 1.38 eV, hole barrier 4.86 eV, dipole +0.66 eV and work of separation 1.40 J/m², with a bare work function of 3.59 eV for HoMg and Mg–O nearest across (its joined cell's furthest atom, of Mg, moved 1.38 Å; less sure, for a rearranged joined cell and a rearranged bare slab)"], "bonding": "shortest distance across 2.10 Å (Ho–O, the film's atom first); contacts within 1.17 times their covalent radii and 0.7 Å of both atoms' shortest: Ho–O 9.8 per nm² at 2.10–2.80 Å, Mg–Al 0.7 per nm² at 2.80 Å, Ho–Al 2.1 per nm² at 2.86–3.16 Å, Ho–Y 0.7 per nm² at 3.05 Å, Mg–Y 0.7 per nm² at 3.59 Å", "structure": {"cell_A": [[11.98, 0.0, 0.0], [0.0, 11.98, 0.0], [0.0, 0.0, 50.4]], "symbols": "O Y Al O O O O O O O O O O O Y Y Y Y Al Al Al Al Al Al Al Al O O O O O O O O O O O O Y Y Al Al O O O O O O O O O O O O Y Y Y Y Al Al Al Al Al Al Al Al O O O O O O O O O O O O Y Y Al Al O O O O O O O O O O O O Y Y Y Y Al Al Al Al Al Al Al Al O O O O O O O O O O O O Y Y Al Al O O O O O O O O O O O O Y Y Y Y Al Al Al Al Al Al Al Al O O O O O O O O O O O O Y Y Al Al O O O O O O O O O O O O Y Y Y Y Al Al Al Al Al Al Al Al O O O O O O O O O O O O Y Y Al Al O O O O O O O O O O O O Y Y Y Y Al Al Al Al Al Al Al Al O O O O O O O O O O O O Y Y Al Al O O O O O O O O O O O O Y Y Y Y Al Al Al Al Al Al Al Al O O O O O O O O O O O Y Al O Mg Ho Mg Ho Mg Ho Mg Ho Mg Ho Mg Ho Mg Ho Mg Ho Mg Ho Mg Ho Mg Ho Mg Ho Mg Ho Mg Ho Mg Ho Mg Ho Mg Ho Mg Ho Mg Ho Mg Ho Mg Ho Mg Ho Mg Ho Mg Ho Mg Ho Mg Ho Mg Ho Mg Ho Mg Ho Mg Ho Mg Ho Mg Ho Mg Ho Mg Ho Mg Ho Mg Ho Mg Ho Mg Ho Mg Ho Mg Ho", "substrate_atoms": 280, "positions_from_the_learned_potential_A": [[3.44, 8.16, 7.12], [3.05, 6.22, 7.4], [8.24, 7.06, 7.77], [5.26, 6.11, 7.76], [0.71, 5.68, 7.7], [6.47, 0.23, 7.66], [1.26, 9.34, 8.3], [10.67, 3.39, 8.36], [4.76, 2.68, 8.46], [7.06, 8.28, 8.04], [2.22, 1.45, 8.61], [8.18, 5.45, 8.32], [9.74, 7.79, 8.21], [3.8, 10.69, 8.71], [6.05, 10.54, 8.79], [0.18, 7.47, 8.86], [0.06, 1.6, 9.05], [5.93, 4.47, 8.98], [9.35, 9.17, 9.29], [3.05, 2.94, 9.12], [9.17, 2.77, 9.12], [3.1, 9.03, 8.6], [6.03, 1.47, 8.73], [11.92, 4.57, 8.84], [0.69, 10.15, 9.68], [5.76, 7.37, 8.87], [3.47, 4.73, 9.24], [9.76, 1.13, 9.28], [8.44, 10.63, 9.32], [2.39, 7.2, 9.33], [4.72, 8.54, 9.61], [7.38, 2.68, 9.14], [1.11, 3.48, 9.61], [11.03, 9.41, 9.81], [0.58, 11.78, 10.15], [5.48, 0.47, 10.14], [6.52, 6.38, 10.18], [11.26, 5.71, 10.08], [8.96, 5.95, 10.43], [3.12, 0.08, 10.18], [9.02, 11.94, 10.33], [2.94, 5.94, 10.41], [8.68, 8.31, 10.74], [9.31, 3.62, 10.74], [2.22, 9.74, 10.7], [3.35, 2.39, 10.81], [6.37, 10.2, 11.31], [0.38, 7.73, 11.39], [5.65, 4.16, 11.31], [11.59, 1.82, 11.36], [1.75, 5.37, 11.59], [10.18, 11.38, 11.58], [4.16, 6.53, 11.56], [7.82, 0.64, 11.51], [1.49, 2.99, 11.96], [10.5, 8.95, 12.06], [4.47, 9.03, 11.82], [7.47, 2.96, 11.98], [5.96, 6.0, 11.91], [5.99, 0.0, 11.87], [11.97, 5.99, 11.92], [11.98, 0.04, 11.96], [10.47, 3.02, 11.96], [1.44, 8.95, 12.05], [7.48, 8.98, 11.92], [4.51, 2.98, 11.97], [10.19, 6.59, 12.31], [1.76, 0.62, 12.33], [7.78, 5.38, 12.29], [4.2, 11.36, 12.26], [5.64, 1.78, 12.59], [11.58, 4.23, 12.55], [6.32, 7.79, 12.53], [0.32, 10.18, 12.61], [3.36, 3.6, 13.15], [2.63, 8.38, 13.15], [9.35, 2.39, 13.15], [8.62, 9.59, 13.15], [3.0, 5.99, 13.43], [8.99, 0.0, 13.43], [3.0, 0.0, 13.43], [8.99, 5.99, 13.43], [11.37, 0.37, 13.72], [6.6, 11.61, 13.72], [5.38, 5.62, 13.72], [0.61, 6.36, 13.72], [7.2, 3.36, 14.32], [4.78, 9.35, 14.32], [10.77, 8.62, 14.32], [1.21, 2.63, 14.32], [8.38, 7.2, 14.56], [2.39, 10.77, 14.56], [3.6, 1.21, 14.56], [9.59, 4.78, 14.56], [0.0, 4.49, 14.93], [5.99, 1.5, 14.93], [5.99, 7.49, 14.93], [0.0, 10.48, 14.93], [3.0, 3.0, 14.93], [8.99, 8.99, 14.93], [3.0, 8.99, 14.93], [8.99, 3.0, 14.93], [0.0, 7.49, 14.93], [5.99, 10.48, 14.93], [5.99, 4.49, 14.93], [0.0, 1.5, 14.93], [9.59, 10.77, 15.3], [3.6, 7.2, 15.3], [2.39, 4.78, 15.3], [8.38, 1.21, 15.3], [10.77, 2.63, 15.54], [1.21, 8.62, 15.54], [7.2, 9.35, 15.54], [4.78, 3.36, 15.54], [6.6, 5.62, 16.14], [11.37, 6.36, 16.14], [0.61, 0.37, 16.14], [5.38, 11.61, 16.14], [3.0, 0.0, 16.43], [8.99, 5.99, 16.43], [3.0, 5.99, 16.43], [8.99, 0.0, 16.43], [2.63, 2.39, 16.71], [3.36, 9.59, 16.71], [8.62, 3.6, 16.71], [9.35, 8.38, 16.71], [0.37, 4.21, 17.32], [6.36, 1.78, 17.32], [11.61, 10.2, 17.32], [5.62, 7.77, 17.32], [7.77, 11.37, 17.56], [4.21, 5.38, 17.56], [10.2, 0.61, 17.56], [1.78, 6.6, 17.56], [7.49, 8.99, 17.92], [4.49, 3.0, 17.92], [10.48, 3.0, 17.92], [1.5, 8.99, 17.92], [0.0, 0.0, 17.92], [0.0, 5.99, 17.92], [5.99, 0.0, 17.92], [5.99, 5.99, 17.92], [4.49, 8.99, 17.92], [7.49, 3.0, 17.92], [1.5, 3.0, 17.92], [10.48, 8.99, 17.92], [4.21, 0.61, 18.29], [7.77, 6.6, 18.29], [1.78, 11.37, 18.29], [10.2, 5.38, 18.29], [11.61, 7.77, 18.53], [5.62, 10.2, 18.53], [0.37, 1.78, 18.53], [6.36, 4.21, 18.53], [9.35, 9.59, 19.14], [8.62, 2.39, 19.14], [3.36, 8.38, 19.14], [2.63, 3.6, 19.14], [8.99, 0.0, 19.42], [3.0, 5.99, 19.42], [8.99, 5.99, 19.42], [3.0, 0.0, 19.42], [5.38, 6.36, 19.71], [0.61, 5.62, 19.71], [11.37, 11.61, 19.71], [6.6, 0.37, 19.71], [1.21, 9.35, 20.31], [10.77, 3.36, 20.31], [4.78, 2.63, 20.31], [7.2, 8.62, 20.31], [2.39, 1.21, 20.55], [8.38, 4.78, 20.55], [9.59, 7.2, 20.55], [3.6, 10.77, 20.55], [5.99, 10.48, 20.92], [0.0, 7.49, 20.92], [0.0, 1.5, 20.92], [5.99, 4.49, 20.92], [8.99, 8.99, 20.92], [3.0, 3.0, 20.92], [8.99, 3.0, 20.92], [3.0, 8.99, 20.92], [5.99, 1.5, 20.92], [0.0, 4.49, 20.92], [0.0, 10.48, 20.92], [5.99, 7.49, 20.92], [3.6, 4.78, 21.29], [9.59, 1.21, 21.29], [8.38, 10.77, 21.29], [2.39, 7.2, 21.29], [4.78, 8.62, 21.53], [7.2, 2.63, 21.53], [1.21, 3.36, 21.53], [10.77, 9.35, 21.53], [0.61, 11.61, 22.13], [5.38, 0.37, 22.13], [6.6, 6.36, 22.13], [11.37, 5.62, 22.13], [8.99, 5.99, 22.42], [3.0, 0.0, 22.42], [8.99, 0.0, 22.42], [3.0, 5.99, 22.42], [8.62, 8.38, 22.7], [9.35, 3.6, 22.7], [2.63, 9.59, 22.7], [3.36, 2.39, 22.7], [6.36, 10.18, 23.31], [0.36, 7.74, 23.32], [5.6, 4.21, 23.34], [11.62, 1.78, 23.28], [1.8, 5.37, 23.59], [10.19, 11.4, 23.58], [4.19, 6.57, 23.62], [7.77, 0.62, 23.55], [1.47, 3.0, 23.83], [10.49, 9.0, 23.85], [4.5, 8.98, 23.86], [7.46, 2.97, 23.82], [5.98, 5.99, 23.91], [6.0, 11.97, 23.89], [0.01, 5.97, 23.9], [0.01, 0.02, 23.91], [10.49, 2.98, 23.86], [1.5, 8.95, 23.86], [7.5, 8.99, 23.91], [4.47, 3.0, 23.91], [10.21, 6.58, 24.29], [1.81, 0.6, 24.32], [7.76, 5.4, 24.27], [4.22, 11.38, 24.33], [5.59, 1.79, 24.52], [11.57, 4.2, 24.52], [6.36, 7.77, 24.53], [0.4, 10.2, 24.44], [3.32, 3.61, 25.14], [2.59, 8.29, 25.08], [9.35, 2.34, 25.04], [8.65, 9.62, 25.1], [3.03, 5.94, 25.57], [9.03, 0.01, 25.53], [3.01, 0.0, 25.51], [8.96, 6.02, 25.38], [11.38, 0.36, 25.72], [6.67, 11.64, 25.67], [5.35, 5.61, 25.83], [0.67, 6.23, 25.76], [7.18, 3.45, 26.15], [4.8, 9.38, 26.27], [10.9, 8.56, 26.21], [0.99, 2.54, 26.24], [8.39, 7.29, 26.46], [2.42, 10.66, 26.52], [3.59, 1.32, 26.54], [9.48, 4.82, 26.59], [11.87, 4.41, 26.86], [5.93, 1.5, 26.79], [6.02, 7.55, 26.88], [0.19, 10.43, 26.7], [2.71, 2.83, 26.68], [9.1, 9.03, 26.82], [2.99, 8.96, 26.72], [8.92, 3.04, 26.64], [0.07, 7.42, 26.9], [6.02, 10.52, 26.85], [6.09, 4.52, 27.02], [11.81, 1.41, 27.16], [9.75, 10.72, 27.23], [3.67, 7.38, 27.38], [2.32, 4.34, 27.57], [8.23, 1.53, 27.45], [10.52, 2.69, 27.52], [1.27, 8.51, 27.63], [7.26, 9.44, 27.49], [5.2, 3.3, 27.95], [6.81, 5.71, 28.12], [11.36, 6.38, 28.21], [5.45, 11.64, 28.05], [9.06, 6.33, 28.36], [10.43, 11.17, 28.88], [9.51, 8.46, 28.57], [5.65, 8.66, 43.28], [6.85, 6.26, 41.33], [5.65, 8.66, 39.41], [6.85, 6.26, 37.54], [5.65, 8.66, 35.67], [6.83, 6.24, 33.8], [5.45, 8.71, 31.75], [6.47, 6.15, 30.27], [6.85, 0.28, 43.28], [8.05, 9.86, 41.33], [6.85, 0.27, 39.41], [8.05, 9.86, 37.54], [6.85, 0.27, 35.67], [8.0, 9.8, 33.69], [7.0, 0.3, 31.73], [7.91, 9.53, 29.69], [8.05, 3.87, 43.28], [9.24, 1.47, 41.33], [8.05, 3.87, 39.41], [9.25, 1.47, 37.54], [8.05, 3.87, 35.67], [9.24, 1.48, 33.76], [8.27, 3.93, 31.66], [9.33, 1.8, 29.39], [2.06, 9.86, 43.28], [3.25, 7.46, 41.33], [2.06, 9.86, 39.41], [3.26, 7.46, 37.54], [2.06, 9.86, 35.67], [3.31, 7.54, 33.9], [2.11, 9.73, 31.75], [3.18, 7.47, 29.54], [3.26, 1.47, 43.28], [4.45, 11.06, 41.33], [3.26, 1.47, 39.41], [4.45, 11.05, 37.54], [3.26, 1.47, 35.67], [4.47, 11.11, 33.74], [3.2, 1.53, 31.85], [4.48, 11.23, 29.9], [4.45, 5.07, 43.28], [5.65, 2.67, 41.33], [4.45, 5.07, 39.41], [5.65, 2.67, 37.54], [4.45, 5.06, 35.67], [5.69, 2.71, 33.72], [4.18, 5.15, 31.98], [5.5, 2.88, 30.09], [10.44, 11.06, 43.28], [11.64, 8.66, 41.33], [10.44, 11.06, 39.41], [11.64, 8.66, 37.54], [10.44, 11.05, 35.67], [11.58, 8.66, 33.67], [10.29, 11.13, 31.66], [11.56, 8.48, 29.76], [11.64, 2.67, 43.28], [0.86, 0.27, 41.33], [11.64, 2.67, 39.41], [0.86, 0.27, 37.54], [11.64, 2.67, 35.67], [0.85, 0.18, 33.74], [11.67, 2.47, 31.85], [0.93, 0.26, 29.9], [0.86, 6.27, 43.28], [2.06, 3.87, 41.33], [0.86, 6.26, 39.41], [2.06, 3.87, 37.54], [0.86, 6.26, 35.67], [1.98, 3.83, 33.8], [1.2, 6.42, 31.96], [2.19, 3.91, 29.75], [9.25, 7.46, 43.28], [10.44, 5.07, 41.33], [9.25, 7.46, 39.41], [10.44, 5.06, 37.54], [9.25, 7.46, 35.67], [10.5, 5.05, 33.81], [9.18, 7.26, 31.8], [11.11, 5.09, 30.35]], "relaxed_positions_A": [[3.44, 8.16, 7.12], [3.05, 6.22, 7.4], [8.24, 7.06, 7.77], [5.26, 6.11, 7.76], [0.71, 5.68, 7.7], [6.47, 0.23, 7.66], [1.26, 9.34, 8.3], [10.67, 3.39, 8.36], [4.76, 2.68, 8.46], [7.06, 8.28, 8.04], [2.22, 1.45, 8.61], [8.18, 5.45, 8.32], [9.74, 7.79, 8.21], [3.8, 10.69, 8.71], [6.05, 10.54, 8.79], [0.18, 7.47, 8.86], [0.06, 1.6, 9.05], [5.93, 4.47, 8.98], [9.35, 9.17, 9.29], [3.05, 2.94, 9.12], [9.17, 2.77, 9.12], [3.1, 9.03, 8.6], [6.03, 1.47, 8.73], [11.92, 4.57, 8.84], [0.69, 10.15, 9.68], [5.76, 7.37, 8.87], [3.47, 4.73, 9.24], [9.76, 1.13, 9.28], [8.44, 10.63, 9.32], [2.39, 7.2, 9.33], [4.72, 8.54, 9.61], [7.38, 2.68, 9.14], [1.11, 3.48, 9.61], [11.03, 9.41, 9.81], [0.58, 11.78, 10.15], [5.48, 0.47, 10.14], [6.52, 6.38, 10.18], [11.26, 5.71, 10.08], [8.96, 5.95, 10.43], [3.12, 0.08, 10.18], [9.02, 11.94, 10.33], [2.94, 5.94, 10.41], [8.68, 8.31, 10.74], [9.31, 3.62, 10.74], [2.22, 9.74, 10.7], [3.35, 2.39, 10.81], [6.37, 10.2, 11.31], [0.38, 7.73, 11.39], [5.65, 4.16, 11.31], [11.59, 1.82, 11.36], [1.75, 5.37, 11.59], [10.18, 11.38, 11.58], [4.16, 6.53, 11.56], [7.82, 0.64, 11.51], [1.49, 2.99, 11.96], [10.5, 8.95, 12.06], [4.47, 9.03, 11.82], [7.47, 2.96, 11.98], [5.96, 6.0, 11.91], [5.99, 0.0, 11.87], [11.97, 5.99, 11.92], [11.98, 0.04, 11.96], [10.47, 3.02, 11.96], [1.44, 8.95, 12.05], [7.48, 8.98, 11.92], [4.51, 2.98, 11.97], [10.19, 6.59, 12.31], [1.76, 0.62, 12.33], [7.78, 5.38, 12.29], [4.2, 11.36, 12.26], [5.64, 1.78, 12.59], [11.58, 4.23, 12.55], [6.32, 7.79, 12.53], [0.32, 10.18, 12.61], [3.36, 3.6, 13.15], [2.63, 8.38, 13.15], [9.35, 2.39, 13.15], [8.62, 9.59, 13.15], [3.0, 5.99, 13.43], [8.99, 0.0, 13.43], [3.0, 0.0, 13.43], [8.99, 5.99, 13.43], [11.37, 0.37, 13.72], [6.6, 11.61, 13.72], [5.38, 5.62, 13.72], [0.61, 6.36, 13.72], [7.2, 3.36, 14.32], [4.78, 9.35, 14.32], [10.77, 8.62, 14.32], [1.21, 2.63, 14.32], [8.38, 7.2, 14.56], [2.39, 10.77, 14.56], [3.6, 1.21, 14.56], [9.59, 4.78, 14.56], [0.0, 4.49, 14.93], [5.99, 1.5, 14.93], [5.99, 7.49, 14.93], [0.0, 10.48, 14.93], [3.0, 3.0, 14.93], [8.99, 8.99, 14.93], [3.0, 8.99, 14.93], [8.99, 3.0, 14.93], [0.0, 7.49, 14.93], [5.99, 10.48, 14.93], [5.99, 4.49, 14.93], [0.0, 1.5, 14.93], [9.59, 10.77, 15.3], [3.6, 7.2, 15.3], [2.39, 4.78, 15.3], [8.38, 1.21, 15.3], [10.77, 2.63, 15.54], [1.21, 8.62, 15.54], [7.2, 9.35, 15.54], [4.78, 3.36, 15.54], [6.6, 5.62, 16.14], [11.37, 6.36, 16.14], [0.61, 0.37, 16.14], [5.38, 11.61, 16.14], [3.0, 0.0, 16.43], [8.99, 5.99, 16.43], [3.0, 5.99, 16.43], [8.99, 0.0, 16.43], [2.63, 2.39, 16.71], [3.36, 9.59, 16.71], [8.62, 3.6, 16.71], [9.35, 8.38, 16.71], [0.37, 4.21, 17.32], [6.36, 1.78, 17.32], [11.61, 10.2, 17.32], [5.62, 7.77, 17.32], [7.77, 11.37, 17.56], [4.21, 5.38, 17.56], [10.2, 0.61, 17.56], [1.78, 6.6, 17.56], [7.49, 8.99, 17.92], [4.49, 3.0, 17.92], [10.48, 3.0, 17.92], [1.5, 8.99, 17.92], [0.0, 0.0, 17.92], [0.0, 5.99, 17.92], [5.99, 0.0, 17.92], [5.99, 5.99, 17.92], [4.49, 8.99, 17.92], [7.49, 3.0, 17.92], [1.5, 3.0, 17.92], [10.48, 8.99, 17.92], [4.21, 0.61, 18.29], [7.77, 6.6, 18.29], [1.78, 11.37, 18.29], [10.2, 5.38, 18.29], [11.61, 7.77, 18.53], [5.62, 10.2, 18.53], [0.37, 1.78, 18.53], [6.36, 4.21, 18.53], [9.35, 9.59, 19.14], [8.62, 2.39, 19.14], [3.36, 8.38, 19.14], [2.63, 3.6, 19.14], [8.99, 0.0, 19.42], [3.0, 5.99, 19.42], [8.99, 5.99, 19.42], [3.0, 0.0, 19.42], [5.38, 6.36, 19.71], [0.61, 5.62, 19.71], [11.37, 11.61, 19.71], [6.6, 0.37, 19.71], [1.21, 9.35, 20.31], [10.77, 3.36, 20.31], [4.78, 2.63, 20.31], [7.2, 8.62, 20.31], [2.39, 1.21, 20.55], [8.38, 4.78, 20.55], [9.59, 7.2, 20.55], [3.6, 10.77, 20.55], [5.99, 10.48, 20.92], [0.0, 7.49, 20.92], [0.0, 1.5, 20.92], [5.99, 4.49, 20.92], [8.99, 8.99, 20.92], [3.0, 3.0, 20.92], [8.99, 3.0, 20.92], [3.0, 8.99, 20.92], [5.99, 1.5, 20.92], [0.0, 4.49, 20.92], [0.0, 10.48, 20.92], [5.99, 7.49, 20.92], [3.6, 4.78, 21.29], [9.59, 1.21, 21.29], [8.38, 10.77, 21.29], [2.39, 7.2, 21.29], [4.78, 8.62, 21.53], [7.2, 2.63, 21.53], [1.21, 3.36, 21.53], [10.77, 9.35, 21.53], [0.61, 11.61, 22.13], [5.38, 0.37, 22.13], [6.6, 6.36, 22.13], [11.37, 5.62, 22.13], [8.99, 5.99, 22.42], [3.0, 0.0, 22.42], [8.99, 0.0, 22.42], [3.0, 5.99, 22.42], [8.62, 8.38, 22.7], [9.35, 3.6, 22.7], [2.63, 9.59, 22.7], [3.36, 2.39, 22.7], [6.36, 10.18, 23.3], [0.37, 7.73, 23.31], [5.59, 4.21, 23.32], [11.63, 1.78, 23.27], [1.8, 5.37, 23.58], [10.19, 11.39, 23.57], [4.19, 6.58, 23.6], [7.77, 0.61, 23.53], [1.46, 3.0, 23.88], [10.5, 9.0, 23.88], [4.5, 8.98, 23.89], [7.45, 2.97, 23.84], [5.97, 5.99, 23.93], [6.01, 11.97, 23.91], [0.01, 5.95, 23.92], [0.01, 0.01, 23.91], [10.48, 2.97, 23.87], [1.5, 8.94, 23.87], [7.5, 8.99, 23.92], [4.47, 3.0, 23.93], [10.21, 6.58, 24.28], [1.81, 0.59, 24.3], [7.76, 5.41, 24.26], [4.23, 11.38, 24.31], [5.61, 1.78, 24.51], [11.56, 4.19, 24.51], [6.37, 7.77, 24.53], [0.39, 10.18, 24.43], [3.34, 3.63, 25.17], [2.6, 8.29, 25.1], [9.32, 2.33, 25.01], [8.66, 9.62, 25.1], [3.02, 5.93, 25.62], [9.03, 0.02, 25.54], [3.02, 0.0, 25.5], [8.96, 6.01, 25.38], [11.4, 0.35, 25.68], [6.66, 11.64, 25.68], [5.36, 5.63, 25.8], [0.65, 6.21, 25.76], [7.17, 3.46, 26.14], [4.82, 9.4, 26.25], [10.91, 8.57, 26.21], [1.03, 2.56, 26.19], [8.42, 7.28, 26.46], [2.42, 10.66, 26.49], [3.62, 1.32, 26.5], [9.49, 4.8, 26.55], [11.84, 4.39, 26.95], [5.92, 1.5, 26.84], [6.04, 7.56, 26.89], [0.23, 10.43, 26.72], [2.74, 2.84, 26.73], [9.11, 9.02, 26.83], [3.02, 8.98, 26.74], [8.91, 3.03, 26.61], [0.07, 7.4, 26.89], [6.03, 10.52, 26.88], [6.07, 4.53, 27.01], [11.91, 1.38, 27.09], [9.75, 10.72, 27.22], [3.69, 7.37, 27.38], [2.29, 4.38, 27.57], [8.23, 1.55, 27.47], [10.56, 2.58, 27.37], [1.27, 8.47, 27.63], [7.29, 9.44, 27.48], [5.16, 3.33, 27.92], [6.75, 5.74, 28.12], [11.34, 6.41, 28.2], [5.48, 11.64, 28.09], [9.05, 6.26, 28.37], [10.42, 11.23, 28.84], [9.52, 8.48, 28.58], [5.63, 8.74, 43.14], [6.83, 6.34, 41.19], [5.63, 8.74, 39.27], [6.83, 6.34, 37.4], [5.63, 8.74, 35.53], [6.8, 6.33, 33.74], [5.41, 8.72, 31.74], [6.46, 6.16, 30.24], [6.83, 0.35, 43.14], [8.02, 9.94, 41.19], [6.83, 0.35, 39.27], [8.03, 9.94, 37.4], [6.83, 0.35, 35.53], [7.96, 9.88, 33.58], [7.01, 0.41, 31.64], [7.87, 9.47, 29.66], [8.03, 3.95, 43.14], [9.22, 1.55, 41.19], [8.03, 3.95, 39.27], [9.22, 1.55, 37.4], [8.03, 3.94, 35.53], [9.25, 1.58, 33.7], [8.24, 3.93, 31.66], [9.46, 1.96, 29.29], [2.04, 9.94, 43.14], [3.23, 7.54, 41.19], [2.04, 9.94, 39.27], [3.23, 7.54, 37.4], [2.04, 9.94, 35.53], [3.32, 7.65, 33.85], [2.11, 9.8, 31.73], [3.16, 7.54, 29.48], [3.23, 1.55, 43.14], [4.43, 11.14, 41.19], [3.23, 1.55, 39.27], [4.43, 11.13, 37.4], [3.23, 1.55, 35.53], [4.47, 11.19, 33.62], [3.13, 1.59, 31.83], [4.45, 11.28, 29.88], [4.43, 5.15, 43.14], [5.63, 2.75, 41.19], [4.43, 5.14, 39.27], [5.63, 2.75, 37.4], [4.43, 5.14, 35.53], [5.65, 2.81, 33.6], [4.14, 5.27, 31.94], [5.38, 2.98, 30.05], [10.42, 11.14, 43.14], [11.62, 8.74, 41.19], [10.42, 11.13, 39.27], [11.62, 8.74, 37.4], [10.42, 11.13, 35.53], [11.54, 8.75, 33.55], [10.24, 11.2, 31.63], [11.49, 8.5, 29.69], [11.62, 2.75, 43.14], [0.84, 0.35, 41.19], [11.62, 2.75, 39.27], [0.84, 0.35, 37.4], [11.62, 2.75, 35.53], [0.83, 0.24, 33.64], [11.69, 2.58, 31.82], [0.89, 0.28, 29.89], [0.84, 6.34, 43.14], [2.03, 3.95, 41.19], [0.84, 6.34, 39.27], [2.04, 3.94, 37.4], [0.84, 6.34, 35.53], [1.96, 3.89, 33.72], [1.22, 6.5, 31.94], [2.16, 4.0, 29.72], [9.22, 7.54, 43.14], [10.42, 5.14, 41.19], [9.22, 7.54, 39.27], [10.42, 5.14, 37.4], [9.22, 7.54, 35.53], [10.48, 5.1, 33.74], [9.14, 7.36, 31.79], [11.07, 5.21, 30.4]], "largest_force_eV_per_A": 0.026}, "notes_on_the_results": {"warnings": ["Y₃Al₅O₁₂'s bare levels, and so the dipole, are those of its partly filled plane, and may be far from a real surface's. So may the line-up, where the crystals hardly bond.", "The joined cell has rearranged, moving an atom of Al in Y₃Al₅O₁₂ by 1.7 Å, and another search could end elsewhere.", "The crystals have begun to react or mix, and the values include that. These atoms have lost at least half of their shortest bonds to their own crystal, and are bonded to the other: 1 O of Y₃Al₅O₁₂ (from Al to Ho) and 1 Al of Y₃Al₅O₁₂ (from O to Mg).", "Alone, the slab of Y₃Al₅O₁₂ has rearranged, moving an atom of Al by 2.2 Å. Its bare levels are that slab's, and the work is measured against it."]}, "run_times": ["structure search with the learned potential PET-MAD and D3 (360 atoms): 1,683 s on 16 vCPUs (AMD EPYC).", "r²SCAN+rVV10 potentials and edges of a bulk crystal in our DFT code (80 atoms): 13 s on 16 vCPUs (AMD EPYC).", "HSE06 band edges of a bulk crystal in our DFT code (80 atoms): 28 s on 60 vCPUs (AMD EPYC).", "r²SCAN+rVV10 relaxation of a slab in our DFT code, 5 runs (80 to 360 atoms): 74 to 3,516 s each on 16 vCPUs (AMD EPYC).", "r²SCAN+rVV10 single point of a slab in our DFT code, 5 runs (80 to 360 atoms): 18 to 695 s each on 16 vCPUs (AMD EPYC, Intel Xeon)."]}